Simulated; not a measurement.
{"property": "migration barrier, by several methods", "host": "GaSb", "host_structure": "zinc-blende", "defect": "interstitial Pd", "charge": 0, "unpaired_electrons": 0, "definition": "The highest point of the lowest path that was found on which the guest can travel without end in at least one direction, counted from the defect's lowest form (a form is a relaxed local minimum), at a fixed charge and spin. As for diffusion in equilibrium, the path needn't pass through that form, though a guest that starts there has to get out of it first. The guest may take a host atom's site while that atom stays beside it (within 3.3 Å for the lowest form, unless the path has a lower one, and about 4.7 Å on the way, or 0.3 Å more in the larger cell). It leaves out the energy to form the defect, and any trapping at others. That path is r²SCAN's, for travel in all three dimensions. A rough first look in r²SCAN tried the charges +2, +1 and 0, and set aside +2 and +1, for which it had no lowest form that held its carriers. This one was taken as the only one left. It needn't be the stable one at a given Fermi level.", "in_every_method": "The structures are r²SCAN's, in fixed supercells on the host's r²SCAN lattice, and the other methods' values are at those. A method shares the doubts of those that it builds on. There is no zero-point, thermal or spin–orbit term, and the two functionals have no added dispersion term. The values are for supercells with no spin polarisation, and a state with opposite moments on two parts of the defect can be lower.", "check_against_measurements": "The measured barriers were of guests and vacancies, mostly in silicon, all under 2.1 eV, and none of a halogen. RPA+ and CCSD(T) came no nearer than r²SCAN. The search can miss a lower form or path, which no later method would mend, and a measured barrier can include trapping or be along a harder direction.", "methods": [{"method": "r²SCAN", "program": "dft", "how": "Plane-wave PAW DFT, on the host's r²SCAN lattice, with the supercell fixed and all atoms free. Forms were relaxed from many starts and joined by climbing-image elastic bands, in r²SCAN at 420 eV, in 64 sites with 2×2×2 k-points. The search then went on from its low forms and hops in 128 sites with one mean-value k-point. In all it took 51 relaxations and 17 bands in r²SCAN. r²SCAN's barrier is from single points on the deciding structures, at 520 eV with 2×2×2 k-points. Those runs were made earlier, and aren't among the times below.", "known_error": "It missed 20 measured barriers in covalent semiconductors by 0.11 eV on average (at worst 0.75 too low).", "barrier_eV": 0.35}, {"method": "HSE06", "program": "dft", "how": "r²SCAN's value, plus the change from r²SCAN to HSE06 in self-consistent single points, in 64 sites at 520 eV with 2×2×2 k-points.", "known_error": "It missed 20 measured barriers in covalent semiconductors by 0.14 eV on average (at worst 0.76 too low).", "barrier_eV": 0.33}, {"method": "RPA+ on r²SCAN's orbitals", "program": "dft", "how": "r²SCAN's value, plus the change from r²SCAN to exact exchange with random-phase correlation and a local short-range correction, evaluated once on r²SCAN's orbitals. That is for the whole cell of 64 sites at 500 eV, without the cores' correlation, at the one k-point (½, ½, 0).", "known_error": "It missed 19 measured barriers in covalent semiconductors by 0.11 eV on average (at worst 0.78 too low). Another k-point moved its change by up to 0.24 eV in a test with a small gap, and by 0.03 or less in four others.", "barrier_eV": 0.32, "each_run_with_its_scf": ["41.0 minutes on 32 vCPUs, with 29 GiB", "38.1 minutes on 32 vCPUs, with 30 GiB"]}, {"method": "RPA+ on HSE06's orbitals", "program": "dft", "how": "HSE06's value, plus the change from HSE06 to exact exchange with random-phase correlation and a local short-range correction, evaluated once on HSE06's orbitals. That is for the whole cell of 64 sites at 500 eV, without the cores' correlation, at the one k-point (½, ½, 0).", "known_error": "It missed 20 measured barriers in covalent semiconductors by 0.11 eV on average (at worst 0.77 too low). Other k-points moved its change by up to 0.05 eV in five hops in Si and Ge.", "barrier_eV": 0.32, "each_run_with_its_scf": ["75.9 minutes on 32 vCPUs, with 38 GiB", "79.9 minutes on 32 vCPUs, with 38 GiB"]}, {"method": "CCSD(T) embedded in RPA+", "program": "dft", "how": "The value in RPA+ on HSE06's orbitals, plus the change when coupled cluster with singles, doubles and perturbative triples replaces it for a region around the defect, in the same cell and at the same k-point. It keeps about 8 to 11 virtual natural orbitals for each occupied one, with an MP2 correction for more. The rest of the crystal stays in RPA+.", "known_error": "It missed 20 measured barriers in covalent semiconductors by 0.11 eV on average (at worst 0.73 too low). A larger region or more virtual orbitals moved it by up to 0.03 eV in five simple closed-shell hops.", "why_null": "It wasn't run, since a region of whole shells, with all the nearest neighbours of the atoms that change, would have over about 48 occupied orbitals, the limit that was set for these machines' memory.", "barrier_eV": null}], "structures": {"about": "r²SCAN's places in the smaller cell, in Å, of the atoms near the change, at the minimum and then at the saddle, where like atoms are paired by nearness. The saddle needn't lie beside the minimum, so the arrows needn't show a single hop, and an atom's periodic image may be nearer to the guest than the place that is shown.", "unit_cell_ang": [[6.132, 0.0, 0.0], [0.0, 6.132, 0.0], [0.0, 0.0, 6.132]], "supercell_ang": [[0.0, 0.0, 12.265], [12.265, 0.0, 0.0], [0.0, 12.265, 0.0]], "atoms": ["Pd 0.00 0.00 0.00 → -0.66 -0.73 1.18", "Ga 2.13 -0.98 0.98 → 2.02 -0.89 1.02", "Ga -0.99 2.14 0.98 → -0.90 2.04 1.02", "Ga -0.99 -0.99 -2.14 → -0.99 -0.99 -2.15", "Sb 0.58 0.60 2.60 → 0.77 0.80 2.72", "Sb 0.59 -2.60 -0.60 → 0.54 -2.52 -0.60", "Sb -2.61 0.59 -0.60 → -2.50 0.54 -0.58", "Ga -0.97 -0.96 4.05 → -0.90 -0.89 3.95", "Sb -2.48 -2.47 2.46 → -2.50 -2.50 2.46"]}, "run_times": ["r²SCAN single point, in the DFT code, 2 runs (65 atoms): 41 to 46 s each on 16 vCPUs (AMD EPYC).", "HSE06 single point, in the DFT code, 2 runs (65 atoms): 239 to 265 s each on 16 vCPUs (AMD EPYC).", "RPA+ single point on r²SCAN's orbitals, in the DFT code, 2 runs (65 atoms): 2,290 to 2,464 s each on 32 vCPUs (AMD EPYC).", "RPA+ single point on HSE06's orbitals, in the DFT code, 2 runs (65 atoms): 4,556 to 4,794 s each on 32 vCPUs (Intel Xeon)."]}